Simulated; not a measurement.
{"film": "amorphous In–Ga oxide (In:Ga = 3:1)", "defect": "an oxygen vacancy", "series": "Oxygen vacancies in amorphous In–Ga oxide (In:Ga = 3:1), from site to site", "method": "Plane-wave PAW DFT in our DFT code, at the one k-point (¼, ¼, ¼) and at the film's own fixed lattice. r²SCAN found the structures, with the middle of a smooth cutoff at 330 eV in the searches and then at 540 eV. HSE06, DD-PBE0 and HISS are single points at those structures, at 510 eV. DD-PBE0 has 1/ε∞ = 0.255 of exact exchange, by the film's calculated ε∞, and HISS is a double range-separated hybrid. An even number of electrons was relaxed without spin, and then tested for a lower magnetic state in r²SCAN, but in the hybrids only at saddles with a narrow gap. \"HSE06, relaxed\" is no single point, but has each structure converged again in HSE06. At each charge DFT relaxed starting structures about the site, and for a full shell that stayed there a learned potential proposed more. The lowest form at the site was taken, which needn't be the lowest in the cell. Where hops were searched, it then settled, step by step, into any lower minimum that it reaches with its electrons kept, either over less than 0.2 eV or, if that minimum is no hop away, by a way no higher than its lowest hop. Values are for the settled form unless they say otherwise. A vacancy lies at that O site of the perfect film which is left over when all O are matched to those by the least movement, so it can move while trapped electrons stay on some of the same metals. An ionised one often settles at another site, and its main level then includes that move. Annealing, which wasn't done, would let an ionised one find lower sites and the glass close up further about it, and so raise its levels. A hop moves an O or H by over 1.5 Å to another site, or changes what an H is bonded to. It keeps any trapped electrons at every minimum and saddle on its way, and in r²SCAN has a barrier back of at least 0.15 eV. Its barrier is r²SCAN's highest saddle over the start, with no zero-point energy or correction for images. Where it has several, those within 0.1 eV of that one were tested too, and some lower ones, as where its prefactor is large. Its rate adds the waiting time over any of them that lengthens the wait by a quarter or more in some method. An untested one may still be the slowest. A rate is along that one way, and counts no time in any minimum but the start. A hop's end may fall further. A single hop may be undone, so these aren't the activation energies of diffusion. Climbing-image nudged elastic bands (NEBs) ran towards the likeliest neighbouring minima. A saddle was sought at each hump, and any that converged was relaxed down both sides, until saddles, or NEBs with no hump, joined the two ends, or a few rounds had run. The lowest hops found are given, with each sort of end in turn. Rates are from harmonic transition-state theory with quantum modes and no thermal expansion, times Skodje and Truhlar's tunnelling factor for a parabolic barrier. A prefactor is one saddle's rate divided by exp(−barrier/kT), so it includes the zero-point energy, which the barrier leaves out. Every method's rate has r²SCAN's prefactor, in which any other mode within 15 cm⁻¹ of zero counts as 15. The modes are the whole cell's, at the lower cutoff. Structures and charges are r²SCAN's. In, Ga and Zn count as bonded to O within 2.65, 2.35 and 2.5 Å, and to H within 2.45, 2.2 and 2.25. A bond to O is broken or made if it passes that by 0.15 Å on both sides. Coordinates are in Å from the O, the vacant site, the H or the middle of two H.", "film's_making": "The film is modelled by 8 cubic, periodic and stoichiometric cells of 180 atoms, with no surface and no hydrogen of their own. A learned potential cooled each from a melt, at 10 K/ps from 1,900 to 700 K, at no pressure. r²SCAN relaxed the cells to zero pressure, though a cube keeps a shear stress of about 1 GPa, and aged them: it put a vacancy (neutral, and +2) or a proton at each O, or a hydride beside each metal atom, relaxed, undid that and relaxed again, and kept any form that was over 0.04 eV lower with no O–O or metal–metal bond. A wider search can still find lower ones. A sputtered or ALD film isn't made so, and its structure may differ.", "known_errors": "At 34 sites r²SCAN's search was repeated with twice the effort and another seed. Of their 50 lowest barriers, 37 stayed within 0.05 eV. The rest moved by a median of 24%, and three several-fold, mostly as the defect began in another form. At the full cutoff and with opposite finite differences, 12 hops' r²SCAN prefactors moved by 0.08 of a decade (root mean square; 20%), but the harmonic approximation itself wasn't tested. Converged again in cells eight times as large, in r²SCAN at the lower cutoff, 61 barriers moved by 0.10 eV (root mean square; 12% of their mean), and most where the defect rearranges the film widely. Nine more had saddles whose filled level lay over r²SCAN's conduction edge or within 0.3 eV of it, and at least four of those ionised. Even with their electrons kept at the defect, the nine fell by 25% on average (17% in HSE06 at those structures), and two by over 75%. At the same structures, 31 r²SCAN barriers differed in VASP by 0.05 eV (root mean square; 6%). Against the RPA at the same structures, 36 barriers of defects with H were on average 12% lower in r²SCAN, and 7 to 8% in HSE06 and DD-PBE0, while HISS's scattered by 12%. For 24 of bare vacancies, the root mean square difference was 5% in HSE06 and DD-PBE0, 10% in r²SCAN and 14% in HISS. ", "lab_check": "We found no measured barrier or rate that is known to be this defect's, so these values are unchecked. Models of films' anneals and transistors' drift that were built on like calculations have missed their tests against measurements.", "cell": {"atoms": "In54 Ga18 O108", "side_Å": 13.26, "film's_density_g/cm³": 6.51}, "site": "cell 4, site 170 (In3), an O that was chosen at random, apart from its cell's others", "charges": [{"charge": "+2", "start": {"vacant_O_site_in_the_perfect_film": {"its_metals_(and_how_many_O_each_has)": "In at 2.06 Å (5 O), In at 2.07 Å (6 O), In at 2.10 Å (6 O)", "Bader_charge_e": -1.27, "electron's_potential_energy_over_the_mean_at_O_eV": 0.54}}, "search": "12 relaxations at neighbouring places, 23 NEBs and 29 saddles", "hops": [{"hop": "the vacancy moves", "saddles_on_the_way": 1, "film's_change": {"furthest_move": "O by 1.95 Å", "move_over_0.5_Å": "4 O", "bonds_broken": "4 In–O", "bonds_made": "4 In–O"}, "saddle": {"its_unstable_mode_moves_most": "O", "moving_O's_metals": "In at 1.97 Å (4 O), In at 2.05 Å (6 O), In at 2.55 Å (6 O)", "atoms_within_3.5_Å_of_the_moving_O_xyz": "O 0.00 0.00 0.00; In 1.91 0.21 -0.40; In -0.89 -0.06 1.85; In -0.08 -2.48 -0.58; O -1.90 -1.76 0.43; In -1.29 2.36 -0.42; O 0.37 -1.33 -2.45; O -2.44 1.15 0.91; O -1.96 0.91 -1.87; O 0.76 -1.02 2.84; In -3.04 -0.40 -0.73; O 2.78 0.87 1.46; O 2.31 1.28 -2.08; O -0.22 1.60 3.10", "imaginary_wavenumber_cm⁻¹": 172}, "end": {"metals_about_the_emptied_site": "In3"}, "end_over_the_start_eV": {"r²SCAN": -0.16, "HSE06": -0.13, "DD-PBE0": -0.13, "HISS": -0.12, "HSE06, relaxed": -0.11}, "barrier_eV": {"r²SCAN": 0.33, "HSE06": 0.31, "DD-PBE0": 0.31, "HISS": 0.32, "HSE06, relaxed": 0.31}, "barrier's_range_across_methods": {"eV": 0.02, "percent_of_their_mean": 8}, "zero-point_change_eV": 0.0, "rates": {"100 °C": {"prefactor_THz": 3.3, "log10_of_the_rate_per_second": {"r²SCAN": 8.0, "HSE06": 8.4, "DD-PBE0": 8.4, "HISS": 8.2, "HSE06, relaxed": 8.3}, "range_in_decades": 0.3}, "250 °C": {"prefactor_THz": 3.5, "log10_of_the_rate_per_second": {"r²SCAN": 9.3, "HSE06": 9.6, "DD-PBE0": 9.6, "HISS": 9.5, "HSE06, relaxed": 9.6}, "range_in_decades": 0.2}, "400 °C": {"prefactor_THz": 3.6, "log10_of_the_rate_per_second": {"r²SCAN": 10.1, "HSE06": 10.3, "DD-PBE0": 10.3, "HISS": 10.2, "HSE06, relaxed": 10.2}, "range_in_decades": 0.2}}}, {"hop": "the vacancy moves", "saddles_on_the_way": 2, "film's_change": {"furthest_move": "O by 2.75 Å", "move_over_0.5_Å": "9 O and 3 In", "bonds_broken": "12 In–O and 2 Ga–O", "bonds_made": "10 In–O"}, "saddle": {"its_unstable_mode_moves_most": "O", "moving_O's_metals": "In at 2.09 Å (5 O), In at 2.09 Å (5 O)", "atoms_within_3.5_Å_of_the_moving_O_xyz": "O 0.00 0.00 0.00; In -0.02 -1.35 -1.59; In 1.58 1.36 0.14; O -0.83 -2.64 -0.25; O 0.84 0.88 2.65; In -2.39 -1.44 0.93; In 0.35 -1.09 2.86; O 0.55 -0.03 -3.05; O 0.43 2.97 0.86; O -2.14 0.24 2.34; In -1.17 2.13 2.08; O 3.07 0.02 -0.91; In -2.90 1.20 -1.17; In 2.70 -2.01 -0.03; O -1.36 2.24 -2.19; O 1.66 -2.56 1.65", "imaginary_wavenumber_cm⁻¹": 63}, "end": {"metals_about_the_emptied_site": "In3Ga"}, "end_over_the_start_eV": {"r²SCAN": -0.69, "HSE06": -0.78, "DD-PBE0": -0.79, "HISS": -0.94, "HSE06, relaxed": -0.72}, "barrier_eV": {"r²SCAN": 0.53, "HSE06": 0.53, "DD-PBE0": 0.52, "HISS": 0.48, "HSE06, relaxed": 0.56}, "barrier's_range_across_methods": {"eV": 0.08, "percent_of_their_mean": 15}, "zero-point_change_eV": 0.03, "rates": {"100 °C": {"prefactor_THz": 2.4, "log10_of_the_rate_per_second": {"r²SCAN": 5.3, "HSE06": 5.3, "DD-PBE0": 5.4, "HISS": 5.9, "HSE06, relaxed": 4.9}, "range_in_decades": 1.1}, "250 °C": {"prefactor_THz": 2.9, "log10_of_the_rate_per_second": {"r²SCAN": 7.4, "HSE06": 7.4, "DD-PBE0": 7.4, "HISS": 7.9, "HSE06, relaxed": 7.1}, "range_in_decades": 0.8}, "400 °C": {"prefactor_THz": 3.1, "log10_of_the_rate_per_second": {"r²SCAN": 8.5, "HSE06": 8.5, "DD-PBE0": 8.6, "HISS": 8.9, "HSE06, relaxed": 8.3}, "range_in_decades": 0.6}}}, {"hop": "the vacancy moves", "saddles_on_the_way": 3, "at_the_highest": "a rearrangement on the way", "film's_change": {"furthest_move": "O by 2.31 Å", "move_over_0.5_Å": "8 O and 3 In", "bonds_broken": "7 In–O and 2 Ga–O", "bonds_made": "9 In–O"}, "saddle": {"its_unstable_mode_moves_most": "O", "moving_O's_metals": "In at 2.10 Å (6 O), In at 2.21 Å (6 O), In at 2.27 Å (6 O)", "atoms_within_3.5_Å_of_the_moving_O_xyz": "O 0.00 0.00 0.00; In -0.98 -1.85 0.15; In -1.31 0.89 -1.53; In 0.39 1.78 1.35; O -0.85 2.60 -0.14; O -2.70 -0.46 -0.54; O 2.74 -0.66 -0.13; In 1.66 -1.33 -1.86; O 0.63 -2.77 -0.98; In 1.97 -1.30 2.02; O 0.41 -2.65 1.60; O 2.07 0.79 2.33; O 2.02 2.61 0.16; O 0.18 1.96 -2.68; O -1.54 -0.84 -2.98", "imaginary_wavenumber_cm⁻¹": 42}, "end": {"metals_about_the_emptied_site": "In4"}, "end_over_the_start_eV": {"r²SCAN": 0.32, "HSE06": 0.25, "DD-PBE0": 0.24, "HISS": 0.12, "HSE06, relaxed": 0.31}, "barrier_eV": {"r²SCAN": 0.61, "HSE06": 0.56, "DD-PBE0": 0.55, "HISS": 0.47, "HSE06, relaxed": 0.6}, "barrier's_range_across_methods": {"eV": 0.14, "percent_of_their_mean": 25}, "zero-point_change_eV": 0.05, "other_saddles_that_slow_it": [{"over_r²SCAN's_highest_eV": {"r²SCAN": 0.0, "HSE06": 0.02, "DD-PBE0": 0.02, "HISS": 0.02}, "imaginary_wavenumber_cm⁻¹": 95, "zero-point_change_eV": 0.03, "prefactor_THz": {"100 °C": 1.1, "250 °C": 1.3, "400 °C": 1.4}}], "rates": {"100 °C": {"prefactor_THz": 0.21, "log10_of_the_rate_per_second": {"r²SCAN": 3.0, "HSE06": 3.7, "DD-PBE0": 3.8, "HISS": 4.8, "HSE06, relaxed": 3.1}, "range_in_decades": 1.8}, "250 °C": {"prefactor_THz": 0.26, "log10_of_the_rate_per_second": {"r²SCAN": 5.5, "HSE06": 5.9, "DD-PBE0": 6.0, "HISS": 6.8, "HSE06, relaxed": 5.5}, "range_in_decades": 1.3}, "400 °C": {"prefactor_THz": 0.29, "log10_of_the_rate_per_second": {"r²SCAN": 6.8, "HSE06": 7.2, "DD-PBE0": 7.2, "HISS": 7.8, "HSE06, relaxed": 6.9}, "range_in_decades": 1.0}}, "notes": ["Its rates count the other saddle given too, while the barrier and the prefactor beside them are those of r²SCAN's highest alone. A height over it is from single points at both saddles, as the search left them, with spin tested only at a narrow gap. Relaxed HSE06 takes HSE06's."]}]}, {"charge": "0", "start": {"vacant_O_site_in_the_perfect_film": {"its_metals_(and_how_many_O_each_has)": "In at 2.06 Å (5 O), In at 2.07 Å (6 O), In at 2.10 Å (6 O)", "Bader_charge_e": -1.27, "electron's_potential_energy_over_the_mean_at_O_eV": 0.54}, "trapped_electrons": {"of_the_highest_filled_level": "In with 4 O has 16% (and gains 0.52 e), In with 5 O has 13% (and gains 0.41 e), In with 5 O has 6% (and gains 0.18 e)", "closest_of_those_metals": "In–In at 3.04 Å, against 3.42 in the perfect film"}}, "search": "13 relaxations at neighbouring places, 10 NEBs and 12 saddles", "ionising": "It can give electrons to the conduction band. In r²SCAN the lowest such way found has its top 0.03 eV over the start. That is only an upper bound, and has no rate, since the band lies well over its true edge at this k-point.", "hops": "None with a converged saddle and its electrons trapped all the way was found within about 3.5 eV, which doesn't show that there is none."}], "note_on_the_runs": "A run of rough relaxations has up to four, with the time of all and the steps of the longest.", "run_times": ["rough r²SCAN relaxations of a search, in our DFT code, 7 runs (179 atoms): 64 to 453 s each on 8 vCPUs (AMD EPYC, Intel Xeon).", "rough r²SCAN bands, with their saddles and descents, in our DFT code, 33 runs (179 atoms): 178 to 2,765 s each on 8 vCPUs (AMD EPYC).", "r²SCAN saddle search and single point, in our DFT code, 4 runs (179 atoms): 247 to 519 s each on 8 vCPUs (AMD EPYC).", "single points in HSE06, DD-PBE0, HISS, with the search for lower states, in our DFT code, 6 runs (179 atoms): 37 to 44 s each on one H200.", "HSE06 saddle search and single point, in our DFT code, 3 runs (179 atoms): 33 to 55 s each on one H200.", "r²SCAN relaxation and single point, in our DFT code, 3 runs (179 atoms): 185 to 268 s each on 8 vCPUs (AMD EPYC).", "HSE06 relaxation and single point, in our DFT code, 3 runs (179 atoms): 25 to 27 s each on one H200.", "the whole cell's rough r²SCAN force constants, by finite differences, in our DFT code, 4 runs (179 atoms): 183 to 200 s each on one H200.", "the whole cell's rough r²SCAN force constants, by finite differences, in our DFT code (179 atoms): 212 s on one H100.", "single points in r²SCAN, HSE06, DD-PBE0, HISS, with the search for lower states, in our DFT code, 2 runs (179 atoms): 41 s each on one H100."]}